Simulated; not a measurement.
{"reaction": "RuF5 + HN(CH3)2 → Ru(N(CH3)2)F4 + HF", "what": "Protolysis in the gas: the N(CH3)2 of HN(CH3)2 takes the place of F on Ru, and that leaves with its H.", "about": "One reaction of two uncharged molecules in the gas. The first is a precursor for atomic layer or chemical vapour deposition, a fragment of one or the product of its earlier exchanges, and the other a co-reactant, etchant, by-product or radical that it may meet. Such reactions run where doses overlap, and are only analogues of those on a surface. The reaction was listed by rule, so the same pair may react faster in another way, and its molecules may never have been made. Each is taken as a monomer, though some, such as BH3 and many of Al's, dimerise. Formulas show which atoms are joined, and no multiple bonds.", "method": {"program": "PySCF 2.15.1, in Gaussian basis sets with density fitting. Elements beyond Kr have scalar-relativistic core potentials, and lighter ones no relativity.", "search": "The learned potential OrbMol-v2 searched each molecule's shapes, conformers and spins. It sought the path from random guesses with the bonds half made, and by drawing the free molecules together, and followed each saddle down on both sides. Isomers of one complex are taken to interconvert freely.", "structures": "The lowest few forms of each molecule and the lowest path's saddles were relaxed in ωB97X-D3(BJ), in def2-TZVP with def2-SVP on C and H. So were that path's intermediates, and the reactants' complex and the deepest one where the potential binds them by over 34 kJ/mol, in one whole spin. That functional also gave the harmonic vibrations (by finite differences), the dipoles, the Mayer bond orders and the Hirshfeld charges, whose free atoms are spherical, spin-restricted Hartree–Fock ones.", "energies": "Single points on those structures in def2-TZVPD, with no counterpoise correction. ωB97M-V is the main method, and each molecule has the spin that is lowest in it. Open shells are unrestricted, and so is a singlet saddle, pair's complex or molecule with a partly filled d shell, where ωB97X-D3(BJ) finds that lower. Those states were tested for stability only in that functional, from which the others start. The d⁰ molecules of Cr, Ru and Os were tested too, unless a doubt says otherwise, but are taken as open shells only where all four functionals prefer that by 8 kJ/mol or more, since exact exchange favours it. Other singlet molecules are restricted and untested. r²SCAN has no exact exchange, and usually puts barriers too low. Spin–orbit coupling is left out, but for the levels of free O, OH and halogen atoms, which are from separate first-order PBE0 runs in our DFT code.", "CCSD(T)": "On restricted Hartree–Fock orbitals with a frozen core, in def2-TZVPP, plus MP2's change on going to def2-QZVPP. It isn't extrapolated to a complete basis. Transition metals' outer s and p shells, and the d shells of Ga to Br and In to I, are correlated in these valence bases with no counterpoise correction, which overbinds their saddles and complexes (by up to 26 kJ/mol, or 39%, in a few tests in MP2).", "thermal_terms": "Ideal gases at 1 bar, of rigid rotors with unscaled harmonic vibrations, each in one conformer. The entropy of modes under about 100 cm⁻¹ is damped by Grimme's formula. All the methods share these terms.", "rates": "Transition-state theory from the free reactants over each saddle, with Eckart's tunnelling. That is in series with their meeting, as hard spheres 5 Å across, and with the products' parting, by detailed balance with such a meeting (or for a single product, with its falling apart at kT/h). They're forward rates, in the limit of high pressure, with any complex in a steady state. An error of 10 kJ/mol changes one eightfold at 300 °C. The shared entropies' error can be tenfold too, and isn't in the spread."}, "known_errors": ["Against measurements on small molecules, ωB97M-V missed three of our five marks. Its reaction enthalpies are off by 7 kJ/mol on average (8%) in 27 cases with no transition metal, which passed, and by 20 (24%) in 14 with one, which missed. Its 16 rates of abstraction are off threefold on average, which passed. Its 12 other rates are off twentyfold, and their changes between like cases by 106%, which missed. The worst are its only two of transition metals: Ti(NMe2)4 with NH3 is ten million times too slow, for no known reason, and Fe(CO)4 with H2, which changes spin, 20,000 times too fast. Its 20 activation energies are off by 7 kJ/mol (42%), which missed. In that order CCSD(T), which lacks that Ti case, is off by 6%, 16%, elevenfold, eightfold and 21%. Four more cases have no calculated rate. Nearly all the rates are of silanes and germanes, and none is of Mo, W, Ru, Rh or Ir, nor of an exchange between centres, a silylation, an addition to an oxo or a transfer of O.", "In 47 random cases with a rate, most of them small, a separate search from other random starts gave one over ten times higher in 1 (2%), by 300,000 times, and over ten times lower in 2.", "DFT refines only the potential's lowest saddle for a stage, unless that fails. "], "molecules": {"RuF5": {"spin": "quartet", "reacting_bonds": ["Ru–F 1.83 Å, order 0.89"], "charges_e": ["Ru +1.02"], "dipole_D": 0.68, "symmetry_number": 4}, "HN(CH3)2": {"spin": "singlet", "reacting_bonds": ["H–N 1.01 Å, order 0.98"], "dipole_D": 1.07, "symmetry_number": 1}, "Ru(N(CH3)2)F4": {"spin": "doublet", "other_spins_over_it_kJ_mol": {"quartet": {"ωB97M-V": 20.4, "PW6B95-D3(BJ)": 18.1, "PBE0-D3(BJ)": 14.0, "r²SCAN-D4": 4.0}}, "reacting_bonds": ["Ru–N 1.77 Å, order 1.42"], "charges_e": ["Ru +0.84"], "dipole_D": 6.29, "symmetry_number": 2}, "HF": {"spin": "singlet", "reacting_bonds": ["H–F 0.93 Å, order 0.97"], "dipole_D": 1.9, "symmetry_number": 1}}, "reaction_enthalpy_at_298_K_kJ_mol": {"ωB97M-V": -154.0, "PW6B95-D3(BJ)": -157.1, "PBE0-D3(BJ)": -147.5, "r²SCAN-D4": -120.9, "CCSD(T)": -183.0, "range": "62.1 kJ/mol, 41% of their mean size", "signs": "agree"}, "of_which_zero_point_kJ_mol": -7.5, "reaction_entropy_at_298_K_J_mol_K": -31.3, "ωB97M-V_reaction_free_energy_at_1_bar_kJ_mol": {"100 °C": -141.8, "200 °C": -138.0, "300 °C": -134.4, "400 °C": -130.9}, "paths": [{"whole_spin": "doublet", "tries": 128, "path": "The lowest found. A lower one may exist.", "stages": [{"saddle_between": "the reactants' complex and the products' complex, by descents on the potential, whose saddle is like this one", "imaginary_mode_cm-1": "1408i", "enthalpy_over_the_free_reactants_at_298_K_kJ_mol": {"ωB97M-V": -50.1, "PW6B95-D3(BJ)": -56.2, "PBE0-D3(BJ)": -57.5, "r²SCAN-D4": -59.8, "range": "9.7 kJ/mol, 17% of their mean size", "signs": "agree"}, "of_which_zero_point_kJ_mol": -7.4, "entropy_at_298_K_J_mol_K": -178.2, "parting": ["Ru–F 2.14 Å, order 0.41", "H–N 1.46 Å, order 0.26"], "forming": ["Ru–N 1.97 Å, order 0.86", "H–F 1.07 Å, order 0.64"], "charge_on_the_first_reactants_atoms_e": -0.21, "spin_on_them": 1.2, "structure_Å": "Ru 0.00 0.00 0.00; F -0.32 1.10 -1.44; F -1.41 0.79 0.92; F 1.28 1.10 0.68; F 0.20 -1.23 1.34; F -1.12 -1.50 -1.05; C 2.17 -1.98 -0.46; H 2.99 -1.40 0.00; H 1.66 -2.56 0.32; H 2.60 -2.66 -1.21; N 1.23 -1.06 -1.12; H -0.10 -1.63 -1.35; C 1.81 -0.44 -2.31; H 2.27 -1.22 -2.95; H 2.60 0.28 -2.01; H 1.05 0.10 -2.88"}]}, {"whole_spin": "quartet", "tries": 128, "path": "The lowest found. A lower one may exist.", "stages": [{"saddle_between": "the reactants' complex and the products' complex, by descents in DFT", "imaginary_mode_cm-1": "516i", "enthalpy_over_the_free_reactants_at_298_K_kJ_mol": {"ωB97M-V": -106.3, "PW6B95-D3(BJ)": -105.2, "PBE0-D3(BJ)": -108.2, "r²SCAN-D4": -115.2, "range": "10.0 kJ/mol, 9% of their mean size", "signs": "agree"}, "of_which_zero_point_kJ_mol": -3.7, "entropy_at_298_K_J_mol_K": -172.2, "parting": ["Ru–F 2.18 Å, order 0.37", "H–N 1.61 Å, order 0.16"], "forming": ["Ru–N 1.96 Å, order 0.91", "H–F 1.02 Å, order 0.74"], "charge_on_the_first_reactants_atoms_e": -0.19, "spin_on_them": 2.81, "structure_Å": "Ru 0.00 0.00 0.00; F 0.81 0.45 -1.56; F -1.06 -0.12 1.90; F 1.52 0.26 1.00; F 0.38 -1.82 -0.11; F -1.63 -0.29 -0.80; C -1.67 2.42 -0.32; H -1.29 2.73 -1.31; H -2.50 1.72 -0.46; H -2.03 3.32 0.22; N -0.59 1.81 0.47; H -1.10 0.87 1.67; C 0.43 2.80 0.85; H -0.07 3.67 1.31; H 0.97 3.15 -0.05; H 1.15 2.37 1.55"}], "lowest_complexes_found": [{"what": "the reactants' complex", "enthalpy_over_the_free_reactants_at_298_K_kJ_mol": {"ωB97M-V": -247.8, "PW6B95-D3(BJ)": -240.6, "PBE0-D3(BJ)": -240.5, "r²SCAN-D4": -248.1, "range": "7.6 kJ/mol, 3% of their mean size", "signs": "agree"}, "entropy_at_298_K_J_mol_K": -183.5, "parting": ["Ru–F 1.85 Å, order 0.84", "H–N 1.02 Å, order 0.93"], "forming": ["Ru–N 2.12 Å, order 0.58", "H–F 2.45 Å, order 0.00"], "charge_on_the_first_reactants_atoms_e": -0.34, "spin_on_them": 3.0}]}], "rates": {"whole_spin": "quartet", "°C": [100, 200, 300, 400], "log10_rate_constant_cm3_per_molecule_and_s": {"ωB97M-V": [-9.4, -9.4, -9.3, -9.3], "PW6B95-D3(BJ)": [-9.4, -9.4, -9.3, -9.3], "PBE0-D3(BJ)": [-9.4, -9.4, -9.3, -9.3], "r²SCAN-D4": [-9.4, -9.4, -9.3, -9.3], "range": [0.0, 0.0, 0.0, 0.0]}, "ωB97M-V_log10_chance_per_collision": [0.0, 0.0, 0.0, 0.0], "ωB97M-V_limited_at_300_°C_by": "the reactants' meeting, so this is only a ceiling, and the need to line up can make the real rate far lower", "ωB97M-V_tunnelling_factor_at_the_highest_saddle": [1.0, 1.0, 1.0, 1.0]}, "doubts": ["Some of these results are doubtful; see the notes after them."], "notes_on_the_results": {"doubts": ["The doublet saddle mixes spins (⟨S²⟩ is 1.76 in ωB97M-V, for 0.75), so one determinant describes it poorly, and nothing was projected out.", "The rate is the quartet path's, which the products in their lowest spins can reach only by a change of spin. That crossing wasn't calculated, and can make it far slower, unless they can first form in that spin at little cost.", "Its highest saddle lies below the free reactants in electronic energy, where transition-state theory overstates the rate. No barrier was sought on the way into the complex before it."]}, "run_times": ["search over shapes, conformers and spins, with the learned potential OrbMol-v2, 4 runs (2 to 14 atoms): 12 to 120 s each on 4 vCPUs (AMD EPYC).", "ωB97X-D3(BJ) relaxations and vibrations, and single points in four functionals, in PySCF (6 atoms): 4,537 s on 16 vCPUs (AMD EPYC).", "ωB97X-D3(BJ) relaxations and vibrations, and single points in four functionals, in PySCF, 2 runs (2 to 10 atoms): 10 to 95 s each on 4 vCPUs (AMD EPYC).", "ωB97X-D3(BJ) relaxations and vibrations, and single points in four functionals, in PySCF (14 atoms): 1,966 s on 8 vCPUs (AMD EPYC).", "search for a reaction's path, with the learned potential OrbMol-v2, 4 runs (16 atoms): 392 to 540 s each on 16 vCPUs (AMD EPYC).", "ωB97X-D3(BJ) saddle search and vibrations, and single points in four functionals, in PySCF, 2 runs (16 atoms): 7,268 to 7,719 s each on 8 vCPUs (AMD EPYC).", "ωB97X-D3(BJ) relaxation of a complex, its vibrations, and single points in four functionals, in PySCF (16 atoms): 2,101 s on 8 vCPUs (AMD EPYC).", "CCSD(T) in a triple-zeta basis, and MP2 in that and a quadruple-zeta one, in PySCF (6 atoms): 1,750 s on 16 vCPUs (AMD EPYC).", "CCSD(T) in a triple-zeta basis, and MP2 in that and a quadruple-zeta one, in PySCF, 2 runs (2 to 10 atoms): 4 to 91 s each on 4 vCPUs (AMD EPYC).", "CCSD(T) in a triple-zeta basis, and MP2 in that and a quadruple-zeta one, in PySCF (14 atoms): 17,551 s on 32 vCPUs (AMD EPYC)."]}